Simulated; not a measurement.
{"series": "The ideal strength of bcc crystals in shear on (1 1 0) along [1 -1 1]", "what_changes": "the crystal", "about": "These values are gathered from the members' own records, and the series may have further members that aren't given here. A pair of members is compared in the methods that have both. The methods disagree on it if two put it in opposite orders, each by more than any stated margin, and it's otherwise too close to tell if one is within that margin. Signs are counted likewise. A percentage is null where the mean size is within the margin. Agreement between methods doesn't show that they're right.", "quantities": [{"quantity": "the peak stress, in GPa", "methods_and_checks": ["The ideal strength is the first peak of the true stress against the engineering strain, along a path that keeps the cell's periodicity and the symmetry that the load leaves. It is an upper bound for a crystal with no defects, and real ones usually fail far below it. Each functional followed its own path in VASP 6.6.1 (a patched build). On the cases calculated so far, the main method missed its check against published measurements, most of them taken from abstracts or at second hand: a crystal's lowest limit in shear differed from the stress at an indenter's first pop-in by 38% (1.9 GPa) at the median of 22 crystals, and was the higher in 12, and the order was right in 83% of the pairs whose measurements differ by over 30%."], "members": [{"member": "bcc V", "note": "The peak in r²SCAN, PBEsol and RPBE is under 1.5 GPa. The k-mesh can move a metal's stress by a few tenths of a GPa, so it is rough, and may be a ripple that hides a later peak. The functionals peak at very different strains, so they may not fail in the same way. ", "r2SCAN": 0.32, "PBEsol": 0.88, "RPBE": 1.21}, {"member": "bcc Fe", "note": "The functionals can differ widely in Fe. In tension along [1 0 0], PBEsol's peak is over 80% higher than r²SCAN's and RPBE's.", "PBEsol": 9.62, "r2SCAN": 5.44, "RPBE": 6.19}, {"member": "bcc Nb", "note": "In r²SCAN the structure changes abruptly, or the stress dips, just past 1.4% strain and 0.27 GPa, so its highest stress may be another form's.", "r2SCAN": 6.78, "PBEsol": 7.72, "RPBE": 6.64}, {"member": "bcc Mo", "r2SCAN": 16.4, "PBEsol": 16.6, "RPBE": 15.0}, {"member": "bcc Ta", "note": "In r²SCAN the structure changes abruptly, or the stress dips, just past 11.4% strain and 5.15 GPa, so its highest stress may be another form's.", "r2SCAN": 7.46, "PBEsol": 8.1, "RPBE": 7.06}, {"member": "bcc W", "r2SCAN": 19.0, "PBEsol": 18.6, "RPBE": 16.9}], "agreement": {"margin": 0.2, "all methods": {"on_each_member's_sign": {"agree": 6, "disagree": 0}, "on_each_pair's_order": {"agree": 13, "disagree": 2}}, "PBEsol against r2SCAN": {"on_each_member's_sign": {"agree": 6, "disagree": 0}, "on_each_pair's_order": {"agree": 13, "disagree": 2}, "mean_difference": 1.02, "mean_absolute_difference_as_percent_of_the_mean_size": 12.5, "mean_absolute_difference_in_changes_between_members_as_percent_of_their_mean_size": 19.8}, "RPBE against r2SCAN": {"on_each_member's_sign": {"agree": 6, "disagree": 0}, "on_each_pair's_order": {"agree": 15, "disagree": 0}, "mean_difference": -0.4, "mean_absolute_difference_as_percent_of_the_mean_size": 10.3, "mean_absolute_difference_in_changes_between_members_as_percent_of_their_mean_size": 17.1}}}, {"quantity": "the strain at the peak, in per cent", "methods_and_checks": ["The ideal strength is the first peak of the true stress against the engineering strain, along a path that keeps the cell's periodicity and the symmetry that the load leaves. It is an upper bound for a crystal with no defects, and real ones usually fail far below it. Each functional followed its own path in VASP 6.6.1 (a patched build). On the cases calculated so far, the main method missed its check against published measurements, most of them taken from abstracts or at second hand: a crystal's lowest limit in shear differed from the stress at an indenter's first pop-in by 38% (1.9 GPa) at the median of 22 crystals, and was the higher in 12, and the order was right in 83% of the pairs whose measurements differ by over 30%."], "members": [{"member": "bcc V", "note": "The peak in r²SCAN, PBEsol and RPBE is under 1.5 GPa. The k-mesh can move a metal's stress by a few tenths of a GPa, so it is rough, and may be a ripple that hides a later peak. The functionals peak at very different strains, so they may not fail in the same way. ", "r2SCAN": 1.4, "PBEsol": 2.7, "RPBE": 3.9}, {"member": "bcc Fe", "note": "The functionals can differ widely in Fe. In tension along [1 0 0], PBEsol's peak is over 80% higher than r²SCAN's and RPBE's.", "PBEsol": 17.5, "r2SCAN": 17.5, "RPBE": 17.5}, {"member": "bcc Nb", "note": "In r²SCAN the structure changes abruptly, or the stress dips, just past 1.4% strain and 0.27 GPa, so its highest stress may be another form's.", "r2SCAN": 21.0, "PBEsol": 21.0, "RPBE": 21.0}, {"member": "bcc Mo", "r2SCAN": 18.8, "PBEsol": 19.1, "RPBE": 19.0}, {"member": "bcc Ta", "note": "In r²SCAN the structure changes abruptly, or the stress dips, just past 11.4% strain and 5.15 GPa, so its highest stress may be another form's.", "r2SCAN": 21.0, "PBEsol": 21.0, "RPBE": 22.0}, {"member": "bcc W", "r2SCAN": 17.5, "PBEsol": 17.5, "RPBE": 17.5}], "agreement": {"margin": 2.0, "all methods": {"on_each_member's_sign": {"agree": 5, "disagree": 0, "too_close_to_tell": 1}, "on_each_pair's_order": {"agree": 9, "disagree": 0, "too_close_to_tell": 6}}, "PBEsol against r2SCAN": {"on_each_member's_sign": {"agree": 5, "disagree": 0, "too_close_to_tell": 1}, "on_each_pair's_order": {"agree": 9, "disagree": 0, "too_close_to_tell": 6}, "mean_difference": 0.267, "mean_absolute_difference_as_percent_of_the_mean_size": 1.6, "mean_absolute_difference_in_changes_between_members_as_percent_of_their_mean_size": 6.7}, "RPBE against r2SCAN": {"on_each_member's_sign": {"agree": 5, "disagree": 0, "too_close_to_tell": 1}, "on_each_pair's_order": {"agree": 10, "disagree": 0, "too_close_to_tell": 5}, "mean_difference": 0.617, "mean_absolute_difference_as_percent_of_the_mean_size": 3.8, "mean_absolute_difference_in_changes_between_members_as_percent_of_their_mean_size": 14.3}}}]}